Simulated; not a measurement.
{"formula": "Ba2BiO4", "space_group": "P1", "property": "Seebeck coefficient against doping and temperature", "of": {"carriers": "holes"}, "method": {"name": "Boltzmann equation at a constant relaxation time, on HSE06's bands with spin–orbit coupling, as our own script fitted them to its levels and r²SCAN's", "program": "The DFT code and BoltzTraP2 26.3.1", "known_error": "In our tests on 16 doped crystals with gaps under 1 eV in r²SCAN, it missed 66 measured coefficients by 20 μV/K in the median, and nine in ten by under 70. Our checks add no k-points between the lines that a note describes, so a value can occasionally be off by several times what they show, above all where many bands cross near an edge, as in a supercell."}, "notes": ["The undoped values hang on the gap, and the coefficient above all on the assumption that electrons and holes have the same relaxation time. At 300 K they hold only for a perfect crystal, since a real one's defects can outnumber so few carriers.", "Each mass is that of one parabolic band with as many holes and the same conductivity or Seebeck coefficient. Those are of the holes alone, and count the undoped crystal's own among them.", "While one sign of carrier conducts, the coefficient depends on how the relaxation time changes with energy, and not on its length. The second set of values has scattering in proportion to the density of states, which in doped crystals missed measurements by more, nearly always falling short, and sometimes had the wrong sign.", "The highest power factor is sought among the dopings of 10¹⁷ to 10²¹ per cm³ that give the coefficient the carriers' own sign, and leave the Fermi level within 0.5 eV of the gap.", "Doping only moves the Fermi level in the static crystal's bands, which is crude at 10²¹ per cm³. Phonon drag and polarons are left out, and whether the crystal can be so doped or so heated isn't calculated."], "caution": "Some of these results are doubtful; see the notes after them.", "values": {"net_doping_per_cm3": [1e+18, 1e+19, 1e+20, 1e+21], "seebeck_coefficient_microvolt_per_K": {"300 K": [528, 331, 142, 18], "600 K": [392, 394, 199, 36], "900 K": [-86, 244, 231, 54]}, "seebeck_coefficient_with_scattering_by_density_of_states_microvolt_per_K": {"300 K": [501, 304, 128, 8], "600 K": [396, 377, 186, 18], "900 K": [-43, 254, 215, 30]}, "seebeck_coefficient_by_axis_microvolt_per_K": {"best conducting": {"300 K": [528, 331, 142, 18], "600 K": [387, 394, 200, 37], "900 K": [-91, 241, 231, 54]}, "second": {"300 K": [529, 331, 142, 18], "600 K": [396, 394, 199, 36], "900 K": [-81, 247, 231, 54]}, "third": {"300 K": [null, null, null, null], "600 K": [null, null, null, null], "900 K": [null, null, null, null]}}, "conductivity_over_relaxation_time_1e18_per_ohm_m_s": {"300 K": [0.04, 0.4, 4.1, 33], "600 K": [0.052, 0.4, 4.0, 32], "900 K": [0.4, 0.53, 3.8, 31]}, "conductivity_over_relaxation_time_by_axis_1e18_per_ohm_m_s": {"best conducting": {"300 K": [0.061, 0.61, 6.2, 50], "600 K": [0.079, 0.61, 6.0, 49], "900 K": [0.62, 0.81, 5.8, 47]}, "second": {"300 K": [0.06, 0.6, 6.1, 48], "600 K": [0.076, 0.59, 5.9, 47], "900 K": [0.59, 0.78, 5.7, 45]}, "third": {"300 K": [null, null, null, null], "600 K": [null, null, null, null], "900 K": [null, null, null, null]}}, "undoped_seebeck_coefficient_microvolt_per_K": {"300 K": -307, "600 K": -174, "900 K": -137}, "undoped_seebeck_coefficient_with_scattering_by_density_of_states_microvolt_per_K": {"300 K": -294, "600 K": -130, "900 K": -93}, "undoped_seebeck_coefficient_by_axis_microvolt_per_K": {"best conducting": {"300 K": -319, "600 K": -183, "900 K": -142}, "second": {"300 K": -296, "600 K": -166, "900 K": -132}, "third": {"300 K": null, "600 K": null, "900 K": null}}, "undoped_conductivity_over_relaxation_time_1e18_per_ohm_m_s": {"300 K": 4.8e-05, "600 K": 0.037, "900 K": 0.41}, "undoped_conductivity_over_relaxation_time_by_axis_1e18_per_ohm_m_s": {"best conducting": {"300 K": 7.4e-05, "600 K": 0.057, "900 K": 0.63}, "second": {"300 K": 7e-05, "600 K": 0.054, "900 K": 0.6}, "third": {"300 K": null, "600 K": null, "900 K": null}}, "undoped_carriers_of_each_sign_per_cm3": {"300 K": 440000000000000.0, "600 K": 3.5e+17, "900 K": 4e+18}, "fermi_level_below_the_valence_band_top_eV": {"300 K": [-0.1, -0.04, 0.05, 0.34], "600 K": [-0.24, -0.12, 0.02, 0.34], "900 K": [-0.28, -0.21, -0.03, 0.33]}, "conductivity_mass_in_electron_masses": {"300 K": [0.7, 0.7, 0.69, 0.86], "600 K": [0.7, 0.7, 0.71, 0.88], "900 K": [0.73, 0.73, 0.74, 0.92]}, "seebeck_mass_in_electron_masses": {"300 K": [1.3, 1.3, 1.2, 0.59], "600 K": [1.1, 1.1, 1.0, 0.61], "900 K": [0.96, 0.95, 0.91, 0.61]}, "highest_power_factor_over_relaxation_time_1e10_W_per_m_K2_s": {"300 K": 8.3, "600 K": 16, "900 K": 23}, "doping_at_that_power_factor_per_cm3": {"300 K": 8e+19, "600 K": 1e+20, "900 K": 2e+20}, "seebeck_coefficient_at_that_power_factor_microvolt_per_K": {"300 K": 157, "600 K": 170, "900 K": 171}, "gap_of_these_bands_eV": 0.59}, "structure": {"cell": {"a": 6.223, "b": 6.202, "c": 14.113, "alpha": 102.58, "beta": 102.72, "gamma": 90.15}, "sites": [["Ba", "1a", 0, 0, 0], ["Ba", "1a", 0.0765, 0.5949, 0.2049], ["Ba", "1a", 0.2571, 0.7192, 0.4988], ["Ba", "1a", 0.3608, 0.33, 0.7046], ["Ba", "1a", 0.4715, 0.4784, 0.9981], ["Ba", "1a", 0.6008, 0.0655, 0.2035], ["Ba", "1a", 0.7262, 0.2461, 0.4979], ["Ba", "1a", 0.8286, 0.8477, 0.7054], ["Bi", "1a", 0.1631, 0.1576, 0.3516], ["Bi", "1a", 0.413, 0.9102, 0.8515], ["Bi", "1a", 0.6667, 0.6575, 0.3515], ["Bi", "1a", 0.916, 0.408, 0.8518], ["O", "1a", 0.0535, 0.4441, 0.023], ["O", "1a", 0.0491, 0.0437, 0.1922], ["O", "1a", 0.1678, 0.1463, 0.8376], ["O", "1a", 0.1688, 0.6629, 0.84], ["O", "1a", 0.2688, 0.275, 0.5112], ["O", "1a", 0.3658, 0.8406, 0.6916], ["O", "1a", 0.3941, 0.3863, 0.3307], ["O", "1a", 0.4061, 0.9184, 0.3534], ["O", "1a", 0.4531, -0.003, 0.0111], ["O", "1a", 0.63, 0.6256, 0.1806], ["O", "1a", 0.6601, 0.1586, 0.8648], ["O", "1a", 0.6593, 0.6765, 0.8617], ["O", "1a", 0.7124, 0.6956, 0.5205], ["O", "1a", 0.7844, 0.2838, 0.683], ["O", "1a", 0.9218, 0.398, 0.3492], ["O", "1a", 0.9362, 0.9281, 0.3752]], "relaxed_in": "r²SCAN", "starting_structure": "a guess, made by putting other elements into another crystal's structure, and relaxing or resizing it with learned potentials"}, "ground_state": {"method": "r²SCAN", "program": "dft", "energy_above_hull_meV_per_atom": 0, "magnetic_order": "none"}, "notes_on_the_results": {"notes": ["The bands are r²SCAN's, corrected by a fit to HSE06's own levels at 35 k-points. Near the edges the fit misses a point that is left out of it by about 2 meV, on average.", "The bands have a gap of 0.59 eV, against a gap of 0.21 eV in r²SCAN with spin–orbit coupling. HSE06 was made self-consistent on a thin k-mesh, which can widen a narrow gap by about 0.05 eV.", "The sums count the calculated bands' states within 1.2 eV of the band edges, with BoltzTraP2's limit on the Fermi function's argument (fd._FD_XMAX) set to 60. For the second set, our script finds the mean squared velocity at each energy in bins of 0.005 meV, on up to eight randomly shifted k-meshes.", "BoltzTraP2 interpolated the bands from 656 k-points that symmetry leaves distinct, and misses further points near the edges by about 1 meV. The crystal's lattice planes lie up to 13.4 Å apart, so each k-point near a band edge was put on a line of 12 across the zone, at right angles to those planes. As a check, the sums were repeated with lines of half as many, and with a Fourier series that is smoother from one line to the next, each time with other random shifts. That changes the given tables of Seebeck coefficients and conductivities by 4% or less, with a coefficient's size taken as at least 86 μV/K and at most 500. The values along an axis are null wherever it conducts under 2% as well as the best, since the fit's errors of a few meV can exceed the bands' own dispersion along it.", "The undoped crystal's own electrons and holes change the coefficient by 10 μV/K or more up to 10¹⁸ per cm³ at 600 K and up to 10¹⁹ at 900 K, and the second set's often at heavier doping and lower temperature too. Those values, of which some even have their sign reversed, hang on the gap, and on giving electrons and holes the same relaxation time.", "The values without an axis are for grains of all orientations side by side. In so low a symmetry the axes are the conductivity's principal ones, which are found anew at each doping and temperature. It can conduct under 5% as well along the third as it does at best, so the coefficient there is of little use, and a few carriers of the other sign can set it.", "The remaining notes are on the crystal's structure and ground state.", "In r²SCAN, a gap as narrow as this crystal's is often half the real one, or less."]}, "run_times": {"this_property": ["r²SCAN+SOC single point with band energies, 9 runs (28 atoms, 50 k-points): from 76 s (bands at 5 k-points) to 3.0 min (bands at 66 k-points) on 16 vCPUs (AMD EPYC), summing to 23 min.", "Gaussian-process model of a hybrid's correction to the bands, 3 runs: 2 to 3 s each on 4 vCPUs (AMD EPYC), summing to 8 s.", "HSE06+SOC single point with band energies, 5 runs (28 atoms, 9 k-points, bands at 6 k-points, light settings): 2.8 to 3.5 min each on 32 vCPUs, summing to 16 min.", "r²SCAN+SOC single point with band energies, 4 runs (28 atoms, 50 k-points, bands at 53 k-points): 3.0 to 5.4 min each on 16 vCPUs (Intel Xeon), summing to 16 min.", "BoltzTraP2, band interpolation and Boltzmann transport, 3 runs (28 atoms, 8 bands): from 15 s (656 irreducible k-points) to 17 s (479 irreducible k-points) on 4 vCPUs (Intel Xeon), summing to 48 s.", "Together these used 19 vCPU-hours."]}}